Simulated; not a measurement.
{"material": "Pmmn Cu₃Ge(001) on R-3m KNdS₂(0001)", "family": "metals on semiconductors and insulators", "design": {"substrate": "KNdS2", "film": "Cu3Ge", "fit": 1}, "method": "One abrupt interface between two stoichiometric slabs in vacuum, at 0 K, with the film strained to the substrate. Indices are on the axes of each space group's standard setting. Each crystal was relaxed beforehand in r²SCAN+rVV10 in VASP. The learned potential PET-MAD ranked its faces and endings, and with D3 chose the arrangement, and but for magnetic metals and some other magnets set the film's thinning and inner displacements and each slab's far face, which DFT holds as they are. r²SCAN+rVV10 in our DFT code (PAW, 480 eV, dipole correction) relaxed up to 6 Å on each side of the interface, and the same atoms of each slab alone, for up to three pairs of endings. The values are those of the pair with the highest work of separation less the cost of its two cuts, which is the potential's less what the bare slabs gain in DFT. Band edges are those of the unstrained bulk crystals in HSE06, plus any spin–orbit shift from r²SCAN in VASP, lined up by the atoms' potentials in each slab's middle, and followed to the interface along any field there.", "check_against_measurements": {"summary": "The barriers were compared with published measurements on 249 pairs, whatever face was measured and with a pair's two barriers related by its measured gap, and were 0.45 eV off for electrons and 0.53 for holes (root mean square), with the largest misses on wide gaps. Their differences between two substrates under one metal beat predicting none, though for electrons only narrowly without the gaps of over 5 eV, but those between two metals on one substrate didn't: they were 0.44 eV off against 0.38, though 70% of those measured at 0.2 eV or more had the right sign. The works were compared with those of 62 pairs, mostly from liquid drops on ceramics or glass and then raised by 28% (the median by which the solid metals' calculated surface energies exceed their liquids' measured surface tensions), and were 0.76 J/m² too high on average, most of all on nitrides, SiC and diamond, and their differences were worse than predicting none (1.04 against 0.54 J/m²). The dipole is unchecked. Where two metals' barriers were calculated to differ by 0.65 eV or more, the measured difference was typically a third of that, so a ranking of metals is the calculation's, and may not hold in real contacts. The 25 electron barriers that were calculated at 0.6 eV or less, with 1.5 eV or more for holes, were 0.5 eV too low on average. About a fifth of the library was added after this comparison: most of its magnets, ordered alloys and semimetals, every crystal of over 24 atoms, and those with Pr, Nd or a noble gas. Eleven electron barriers with those metals, seven of them Cr's, were then 0.77 eV off, or 0.43 without Cr on BN, which was 2.2 eV too low. Three more were stopped unfinished.", "properties": {"electron barrier": {"bar": "missed, with an error in a change of substrate of 0.63 eV, against a bar of 0.40 and 1.31 for predicting no change", "least_change_taken_as_resolved": "0.65 eV"}, "hole barrier": {"bar": "missed, with an error in a change of substrate of 0.80 eV, against a bar of 0.40 and 1.71 for predicting no change", "least_change_taken_as_resolved": "0.8 eV"}}, "failed": {"a barrier's change between two metals on one substrate": "an error of 0.44 eV, against a bar of 0.40 and 0.38 for predicting no change", "work of separation": "an error in a change of 1.04 J/m², against a bar of 0.45 and 0.54 for predicting no change"}}, "known_limit": "Against measurements of liquid metals on crystals with a gap, this method's works of separation did worse than predicting no change. They are those of ideal, clean faces, and can be many times the measured ones, above all on diamond, SiC and nitrides.", "warnings": ["The 4f electrons of Nd are held in the core, as for a trivalent atom, by pslibrary's PAW files with an added f projector that was set by agreement with VASP.", "In real KNdS₂, 4f levels can lie inside this gap, which may then be narrower, and neither code has them.", "Nothing tests how far the two crystals would react in time, or whether this interface could be grown. Other faces, endings or oxygen contents can give very different values."], "caution": "Some of these results are doubtful; see the notes after them.", "substrate": {"formula": "KNdS2", "space_group": "R-3m", "lattice_lengths_A": [4.172, 4.172, 21.868], "face": "(0001)", "cells_in_the_ending": 2, "outer_planes_before_relaxing": "K, S₂ at 2.1 Å", "on_the_relaxed_bare_face": "each element's outermost atom lies at a depth of 0.0 Å for K, 1.8 Å for S and 3.3 Å for Nd", "hse06_gap_eV": 3.07, "r2scan_rvv10_gap_without_spin_orbit_coupling_eV": 2.53, "spin_orbit_coupling_included": true, "bare_ionisation_energy_eV": 2.76, "bare_electron_affinity_eV": -0.31}, "film": {"formula": "Cu3Ge", "space_group": "Pmmn", "lattice_lengths_A": [4.158, 5.218, 4.519], "face": "(001)", "cells_in_the_ending": 1, "outer_planes_before_relaxing": "CuGe, Cu₂ at 0.8 Å, Cu₂ at 2.3 Å, CuGe at 3.0 Å", "on_the_relaxed_bare_face": "each element's outermost atom lies at a depth of 0.0 Å for Ge and 0.1 Å for Cu", "note": "The lattice lengths are the unstrained crystal's, and the bare levels the strained film's.", "bare_work_function_eV": 4.72}, "fit": "4 cells of Cu₃Ge(001) on 6 of KNdS₂(0001), with [100] along [11-20], in 90.4 Å² and 168 atoms; the film is strained by +3.9% and +0.4% in the plane and −2.2% along its normal", "values": {"electron_barrier_eV": 2.78, "hole_barrier_eV": 0.29, "work_of_separation_J_per_m2": 0.33, "shortest_distance_across_A": 3.32, "interface_dipole_eV": 2.25}, "standard_errors": {"electron_barrier_eV": 0.2, "hole_barrier_eV": 0.2, "interface_dipole_eV": 0.2}, "definitions": {"electron_barrier_eV": "The substrate's conduction edge less the Fermi level.", "hole_barrier_eV": "The Fermi level less the substrate's valence edge.", "work_of_separation_J_per_m2": "The energy to part the interface into two relaxed slabs, with the film still strained.", "shortest_distance_across_A": "The shortest distance between an atom of the substrate and one of the film.", "interface_dipole_eV": "How far joining raises the film's levels against the substrate's, from where a common vacuum level puts them.", "standard_errors": "Rough allowances for tied endings, a field in a slab, charge in r²SCAN's bands or a semimetal's gap on the k-mesh. They aren't statistical, and leave out the method's own error."}, "search": ["the learned potential PET-MAD, with D3's dispersion, relaxed 32 placings of 2 pairs of endings, and has a work of separation of 0.58 J/m² for this one", "KNdS₂(0001) is made neutral by a partly filled outer plane, and ends, before relaxing and in 2 cells of its face, in K, S₂ at 2.1 Å", "Cu₃Ge ends, before relaxing and in one cell of its face, in CuGe, Cu₂ at 0.8 Å, Cu₂ at 2.3 Å, CuGe at 3.0 Å", "the potential has no spin, and was given La in place of Nd"], "other_endings": ["in the same DFT with Cu₃Ge ending in Cu₂, CuGe at 0.8 Å, CuGe at 2.3 Å, which ranks 0.07 J/m² behind: electron barrier 2.78 eV, hole barrier 0.29 eV, dipole +2.22 eV and work of separation 0.31 J/m², with a bare work function of 4.69 eV for Cu₃Ge and Cu–K nearest across (its joined cell's furthest atom, of Cu, moved 0.30 Å; less sure, for charge in r²SCAN's own bands)"], "bonding": "shortest distance across 3.32 Å (Cu–K, the film's atom first); contacts within 1.17 times their covalent radii and 0.7 Å of both atoms' shortest: Cu–K 10.0 per nm² at 3.32–3.77 Å, Ge–K 4.4 per nm² at 3.48–3.72 Å", "structure": {"cell_A": [[-2.086, 3.613, 0.0], [-18.774, -10.839, 0.0], [0.0, 0.0, 50.4]], "symbols": "K S S Nd Nd S S K K S S Nd Nd S S K K S S Nd Nd S S K K S S Nd Nd S S K K S S Nd Nd S S K K S S Nd Nd S S K K S S Nd Nd S S K K S S Nd Nd S S K K S S Nd Nd S S K Cu Ge Cu Cu Cu Cu Ge Cu Cu Ge Cu Cu Cu Cu Ge Cu Cu Ge Cu Cu Cu Cu Ge Cu Cu Ge Cu Cu Cu Cu Ge Cu Cu Ge Cu Cu Cu Cu Ge Cu Cu Ge Cu Cu Cu Cu Ge Cu Cu Ge Cu Cu Cu Cu Ge Cu Cu Ge Cu Cu Cu Cu Ge Cu Cu Ge Cu Cu Cu Cu Ge Cu Cu Ge Cu Cu Cu Cu Ge Cu Cu Ge Cu Cu Cu Cu Ge Cu Cu Ge Cu Cu Cu Cu Ge Cu", "substrate_atoms": 72, "positions_from_the_learned_potential_A": [[-4.2, -0.02, 7.43], [-6.24, -1.19, 9.27], [-2.11, -1.22, 9.2], [-2.07, 1.21, 10.78], [-4.19, -2.42, 10.86], [-4.15, 0.02, 12.41], [-0.02, -0.01, 12.41], [-2.09, -1.2, 14.49], [-6.26, -1.2, 14.49], [-6.26, 1.2, 16.59], [-2.09, 1.2, 16.59], [-0.0, -0.0, 18.13], [-4.17, -0.0, 18.13], [-2.09, -1.2, 19.67], [-6.26, -1.2, 19.67], [-2.09, 1.2, 21.77], [-6.26, 1.2, 21.77], [-4.19, -0.01, 23.79], [-18.75, -10.82, 23.81], [-6.28, -1.21, 25.44], [-2.07, -1.19, 25.38], [-2.1, 1.19, 26.91], [-4.16, -2.39, 26.94], [-4.19, 0.02, 28.84], [-10.46, -3.63, 7.43], [-12.5, -4.81, 9.27], [-8.37, -4.83, 9.2], [-8.33, -2.4, 10.78], [-10.45, -6.03, 10.86], [-10.41, -3.6, 12.41], [-6.28, -3.63, 12.41], [-8.34, -4.82, 14.49], [-12.52, -4.82, 14.49], [-12.52, -2.41, 16.59], [-8.34, -2.41, 16.59], [-6.26, -3.61, 18.13], [-10.43, -3.61, 18.13], [-8.34, -4.82, 19.67], [-12.52, -4.82, 19.67], [-8.34, -2.41, 21.77], [-12.52, -2.41, 21.77], [-10.44, -3.62, 23.79], [-6.25, -3.6, 23.79], [-12.52, -4.81, 25.44], [-8.33, -4.81, 25.39], [-8.37, -2.41, 26.92], [-10.41, -6.0, 26.96], [-10.42, -3.58, 28.9], [-16.72, -7.24, 7.43], [-18.76, -8.42, 9.27], [-14.63, -8.44, 9.2], [-14.59, -6.01, 10.78], [-16.71, -9.64, 10.86], [-16.67, -7.21, 12.41], [-12.54, -7.24, 12.41], [-14.6, -8.43, 14.49], [-18.77, -8.43, 14.49], [-16.69, -9.64, 16.59], [-14.6, -6.02, 16.59], [-12.52, -7.23, 18.13], [-16.69, -7.23, 18.13], [-14.6, -8.43, 19.67], [-18.77, -8.43, 19.67], [-14.6, -6.02, 21.77], [-16.69, -9.64, 21.77], [-16.71, -7.23, 23.79], [-12.49, -7.2, 23.79], [-18.78, -8.44, 25.49], [-14.59, -8.41, 25.36], [-14.61, -6.02, 26.88], [-16.64, -9.6, 26.98], [-16.58, -7.14, 28.88], [-13.19, -5.11, 42.83], [-15.54, -6.47, 42.97], [-13.36, -7.62, 42.35], [-10.94, -6.22, 42.35], [-14.4, -5.81, 40.78], [-11.98, -4.41, 40.78], [-12.15, -6.92, 40.21], [-14.49, -8.27, 40.13], [-13.19, -5.11, 38.67], [-15.54, -6.47, 38.57], [-13.33, -7.6, 37.96], [-10.97, -6.24, 37.96], [-14.36, -5.78, 36.49], [-12.02, -4.44, 36.49], [-12.15, -6.92, 35.88], [-14.49, -8.27, 35.77], [-13.2, -5.12, 34.32], [-15.53, -6.47, 34.24], [-13.28, -7.57, 33.66], [-11.03, -6.28, 33.68], [-14.33, -5.78, 32.07], [-12.06, -4.47, 32.08], [-12.15, -6.93, 31.46], [-14.5, -8.29, 31.62], [-8.49, -2.4, 42.83], [-10.84, -3.76, 42.97], [-8.66, -4.91, 42.35], [-6.24, -3.51, 42.35], [-9.71, -3.1, 40.78], [-7.29, -1.7, 40.78], [-7.45, -4.21, 40.21], [-9.8, -5.56, 40.13], [-8.5, -2.4, 38.67], [-10.84, -3.76, 38.57], [-8.64, -4.89, 37.96], [-6.28, -3.53, 37.96], [-9.67, -3.07, 36.49], [-7.33, -1.73, 36.49], [-7.45, -4.21, 35.88], [-9.81, -5.57, 35.77], [-8.47, -2.39, 34.32], [-10.85, -3.76, 34.23], [-8.56, -4.86, 33.69], [-6.31, -3.56, 33.64], [-9.62, -3.06, 32.12], [-7.34, -1.75, 32.06], [-7.46, -4.22, 31.45], [-9.79, -5.57, 31.66], [-3.8, 0.31, 42.83], [-6.15, -1.05, 42.97], [-3.97, -2.2, 42.35], [-1.55, -0.8, 42.35], [-5.01, -0.39, 40.78], [-2.59, 1.01, 40.78], [-2.76, -1.5, 40.21], [-5.11, -2.85, 40.13], [-3.81, 0.31, 38.67], [-6.15, -1.05, 38.57], [-3.94, -2.18, 37.96], [-1.58, -0.82, 37.96], [-4.98, -0.36, 36.49], [-2.64, 0.98, 36.49], [-2.76, -1.5, 35.89], [-5.12, -2.86, 35.77], [-3.79, 0.31, 34.33], [-6.16, -1.06, 34.25], [-3.9, -2.16, 33.68], [-1.6, -0.84, 33.67], [-4.95, -0.37, 32.13], [-2.66, 0.97, 32.1], [-2.75, -1.51, 31.54], [-5.09, -2.86, 31.57], [-17.88, -7.82, 42.83], [-1.46, 1.66, 42.97], [-18.05, -10.33, 42.35], [-15.63, -8.93, 42.35], [-19.09, -8.52, 40.78], [-16.67, -7.12, 40.78], [-16.84, -9.63, 40.21], [-0.41, -0.14, 40.13], [-17.89, -7.82, 38.67], [-1.46, 1.66, 38.57], [-18.02, -10.31, 37.96], [-15.66, -8.95, 37.96], [-19.06, -8.49, 36.49], [-16.72, -7.15, 36.49], [-16.85, -9.63, 35.89], [-0.41, -0.14, 35.77], [-17.9, -7.83, 34.33], [-1.45, 1.66, 34.24], [-17.98, -10.29, 33.66], [-15.71, -8.98, 33.69], [-19.02, -8.48, 32.08], [-16.74, -7.17, 32.14], [-16.84, -9.64, 31.49], [-0.4, -0.14, 31.57]], "relaxed_positions_A": [[-4.2, -0.02, 7.43], [-6.24, -1.19, 9.27], [-2.11, -1.22, 9.2], [-2.07, 1.21, 10.78], [-4.19, -2.42, 10.86], [-4.15, 0.02, 12.41], [-0.02, -0.01, 12.41], [-2.09, -1.2, 14.49], [-6.26, -1.2, 14.49], [-6.26, 1.2, 16.59], [-2.09, 1.2, 16.59], [0.0, 0.0, 18.13], [-4.17, 0.0, 18.13], [-2.09, -1.2, 19.67], [-6.26, -1.2, 19.67], [-2.09, 1.2, 21.77], [-6.26, 1.2, 21.77], [-4.2, -0.01, 23.85], [-18.75, -10.82, 23.88], [-6.29, -1.21, 25.45], [-2.08, -1.19, 25.37], [-2.12, 1.2, 26.89], [-4.16, -2.39, 26.93], [-4.18, 0.02, 28.78], [-10.46, -3.63, 7.43], [-12.5, -4.81, 9.27], [-8.37, -4.83, 9.2], [-8.33, -2.4, 10.78], [-10.45, -6.03, 10.86], [-10.41, -3.6, 12.41], [-6.28, -3.63, 12.41], [-8.34, -4.82, 14.49], [-12.52, -4.82, 14.49], [-12.52, -2.41, 16.59], [-8.34, -2.41, 16.59], [-6.26, -3.61, 18.13], [-10.43, -3.61, 18.13], [-8.34, -4.82, 19.67], [-12.52, -4.82, 19.67], [-8.34, -2.41, 21.77], [-12.52, -2.41, 21.77], [-10.45, -3.62, 23.87], [-6.25, -3.6, 23.87], [-12.54, -4.82, 25.46], [-8.34, -4.8, 25.4], [-8.38, -2.42, 26.91], [-10.42, -6.0, 26.96], [-10.43, -3.6, 28.84], [-16.72, -7.24, 7.43], [-18.76, -8.42, 9.27], [-14.63, -8.44, 9.2], [-14.59, -6.01, 10.78], [-16.71, -9.64, 10.86], [-16.67, -7.21, 12.41], [-12.54, -7.24, 12.41], [-14.6, -8.43, 14.49], [-18.77, -8.43, 14.49], [-16.69, -9.64, 16.59], [-14.6, -6.02, 16.59], [-12.52, -7.23, 18.13], [-16.69, -7.23, 18.13], [-14.6, -8.43, 19.67], [-18.77, -8.43, 19.67], [-14.6, -6.02, 21.77], [-16.69, -9.64, 21.77], [-16.71, -7.23, 23.86], [-12.49, -7.21, 23.87], [-18.8, -8.43, 25.47], [-14.59, -8.42, 25.38], [-14.63, -6.03, 26.89], [-16.66, -9.61, 26.95], [-16.64, -7.18, 28.81], [-13.18, -5.12, 42.88], [-15.53, -6.48, 43.02], [-13.35, -7.63, 42.4], [-10.93, -6.23, 42.4], [-14.4, -5.82, 40.82], [-11.97, -4.42, 40.83], [-12.14, -6.93, 40.26], [-14.49, -8.28, 40.18], [-13.19, -5.12, 38.72], [-15.53, -6.48, 38.62], [-13.32, -7.61, 38.01], [-10.97, -6.25, 38.01], [-14.36, -5.79, 36.54], [-12.02, -4.45, 36.54], [-12.15, -6.93, 35.9], [-14.49, -8.28, 35.82], [-13.2, -5.13, 34.32], [-15.53, -6.47, 34.2], [-13.29, -7.59, 33.68], [-11.02, -6.28, 33.7], [-14.32, -5.78, 32.06], [-12.06, -4.48, 32.09], [-12.13, -6.93, 31.48], [-14.5, -8.3, 31.64], [-8.49, -2.41, 42.88], [-10.84, -3.77, 43.02], [-8.66, -4.92, 42.4], [-6.24, -3.52, 42.4], [-9.7, -3.11, 40.82], [-7.28, -1.71, 40.83], [-7.45, -4.22, 40.26], [-9.8, -5.57, 40.18], [-8.49, -2.41, 38.72], [-10.84, -3.77, 38.62], [-8.63, -4.9, 38.01], [-6.27, -3.54, 38.01], [-9.66, -3.08, 36.54], [-7.33, -1.74, 36.54], [-7.45, -4.22, 35.9], [-9.8, -5.57, 35.82], [-8.47, -2.4, 34.33], [-10.84, -3.77, 34.19], [-8.57, -4.87, 33.71], [-6.3, -3.56, 33.65], [-9.61, -3.06, 32.11], [-7.35, -1.76, 32.07], [-7.45, -4.23, 31.48], [-9.79, -5.58, 31.68], [-3.8, 0.3, 42.88], [-6.14, -1.06, 43.02], [-3.96, -2.21, 42.4], [-1.54, -0.81, 42.4], [-5.01, -0.4, 40.82], [-2.59, 1.0, 40.83], [-2.75, -1.51, 40.26], [-5.1, -2.86, 40.18], [-3.8, 0.3, 38.72], [-6.15, -1.06, 38.62], [-3.94, -2.19, 38.01], [-1.58, -0.83, 38.01], [-4.97, -0.37, 36.54], [-2.63, 0.97, 36.54], [-2.76, -1.51, 35.91], [-5.11, -2.87, 35.82], [-3.8, 0.3, 34.34], [-6.16, -1.06, 34.21], [-3.9, -2.18, 33.7], [-1.6, -0.85, 33.69], [-4.94, -0.37, 32.13], [-2.66, 0.94, 32.11], [-2.75, -1.52, 31.56], [-5.08, -2.86, 31.6], [-17.88, -7.83, 42.88], [-1.45, 1.65, 43.02], [-18.05, -10.34, 42.4], [-15.63, -8.94, 42.4], [-19.09, -8.53, 40.82], [-16.67, -7.13, 40.83], [-16.84, -9.64, 40.26], [-0.41, -0.15, 40.18], [-17.88, -7.83, 38.72], [-1.45, 1.65, 38.62], [-18.02, -10.32, 38.01], [-15.66, -8.96, 38.01], [-19.05, -8.5, 36.54], [-16.71, -7.16, 36.54], [-16.84, -9.64, 35.91], [-0.41, -0.15, 35.82], [-17.89, -7.84, 34.34], [-1.45, 1.65, 34.2], [-17.99, -10.31, 33.67], [-15.71, -8.99, 33.71], [-19.01, -8.49, 32.09], [-16.75, -7.18, 32.13], [-16.84, -9.65, 31.51], [-0.41, -0.17, 31.61]], "largest_force_eV_per_A": 0.038}, "notes_on_the_results": {"warnings": ["KNdS₂'s bare levels, and so the dipole, are those of its partly filled plane, and may be far from a real surface's. So may the line-up, where the crystals hardly bond.", "The Fermi level has reached r²SCAN's own valence band, whose carriers hold it back, so the barriers are less sure. The edges are read just behind the relaxed atoms."]}, "run_times": ["structure search with the learned potential PET-MAD and D3 (168 atoms): 238 s on 16 vCPUs (AMD EPYC).", "r²SCAN+rVV10 potentials and edges of a bulk crystal in our DFT code (4 atoms): 8 s on 16 vCPUs (Intel Xeon).", "HSE06 band edges of a bulk crystal in our DFT code (4 atoms): 13 s on 16 vCPUs (AMD EPYC).", "r²SCAN+rVV10 relaxation of a slab in our DFT code, 5 runs (72 to 168 atoms): 151 to 3,006 s each on 16 vCPUs (Intel Xeon).", "r²SCAN+rVV10 single point of a slab in our DFT code, 2 runs (168 atoms): 704 to 825 s each on 60 vCPUs (AMD EPYC).", "r²SCAN+rVV10 single point of a slab in our DFT code, 3 runs (72 to 96 atoms): 123 to 324 s each on 16 vCPUs (Intel Xeon)."]}